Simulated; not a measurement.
{"property": "segregation of a dopant, solute or vacancy to a planar fault", "host": "GaP", "host_structure": "zinc-blende", "fault": "antiphase boundary on (1 1 0)", "guest": "Si on a site of P, at a charge of −1", "series": ["Guests on sites of P at the antiphase boundary on (1 1 0) in zinc-blende GaP"], "definition": "A segregation energy is that of the cell with the guest at a site, less that with it at the reference, 8.7 Å from the fault's middle. A negative one means that the fault binds the guest. The two elements change places across the boundary, so that as built like atoms bond, as many of each. As the clean fault relaxed, its two sides moved 0.4 Å sideways from the ideal structure's. The cell has a uniform background of opposite charge, and no free carriers. The record is for this charge alone, which needn't be the stable one.", "method": "r²SCAN in VASP 6.6.1, with plane waves and PAW, in a fixed periodic cell of 216 sites, in which the faults lie 17 Å apart and the guest 10.9 Å from its images. The learned potential PET-MAD, which knows no charge, relaxed 20 starts, with the guest or its neighbours pushed off each site. r²SCAN relaxed every atom, from each ideal site, shaken and without symmetry. It took the PAW files P, Ga and Si, and our own optimiser moved the atoms. Any Bader charges are critic2's, on VASP's grid, and any moments are within the PAW spheres. The plane waves had a cutoff of 350 eV, with Gaussian smearing of 0.01 eV, and energies are taken to zero width. The k-mesh was 2×2×1, shifted off Γ. Each final structure was run with and without spin, unless it had closed shells and a gap of over 0.4 eV, and the lower state kept. HSE06 and PBEsol repeated the main sites as single points on r²SCAN's structures, at 350 and 350 eV. The structures were scaled by 1.001 for PBEsol, which brings the pure host to that functional's own volume. HSE06 began from r²SCAN's spin, at the one k-point (¼, ¼, ¼) and with a coarser grid for the orbitals, and its energies add r²SCAN's change from those to its own mesh and grid. There is no spin–orbit coupling, and no vibration or temperature. Neighbours are listed out to 2.89 Å, or to 1.22 times the nearest one's distance if that is more. The clean fault's and the perfect crystal's values are from smaller cells, with their own meshes and cutoffs. VASP's warning BRMIX is harmless where it comes from starting a charged cell with neutral atoms' densities.", "known_errors": "No segregation energy has been checked against a measurement. Wider or longer cells moved ten guests' energies by 0.003 eV (3%) on average, and at most by 0.019. A search with about three times the starts, and harder shakes, changed one of 32 cases drawn at random by over 0.01 eV: an interstitial H, by 0.08. None of those guests had a lone pair. Any checks and tests that are quoted were made in another program, our DFT code, on like cells. On 33 cases in semiconductors, the two programs' segregation energies differed on average by 0.005 eV (2%) in r²SCAN and 0.004 (2%) in HSE06, and at most by 0.04 of 1.5 eV.", "doubts": ["Some of these results are doubtful; see the notes after them."], "segregation_energy_on_the_site_nearest_the_fault's_middle_eV": {"r2SCAN": -0.522, "HSE06": -0.518, "PBEsol": -0.464}, "agreement": "The methods agree on the sign. They span 0.058, or 12% of their mean size.", "sites": [{"height_ang": -0.96, "segregation_energy_eV": {"r2SCAN": -0.522, "HSE06": -0.518, "PBEsol": -0.464}, "r2SCAN": {"without_the_guest": {"neighbours_ang": "1 P at 2.210, 2 Ga at 2.398, 1 Ga at 2.406"}, "neighbours_ang": "1 P at 2.262, 2 Ga at 2.372, 1 Ga at 2.383", "move_off_the_site_ang": 0.02, "bader_charge_e": 0.3, "gap_on_a_mesh_that_misses_the_band_edges_eV": 1.3}}, {"height_ang": -2.93, "segregation_energy_eV": {"r2SCAN": 0.075, "HSE06": 0.077, "PBEsol": 0.071}, "r2SCAN": {"without_the_guest": {"neighbours_ang": "1 Ga at 2.353, 3 Ga at 2.363"}, "neighbours_ang": "1 Ga at 2.342, 3 Ga at 2.348", "move_off_the_site_ang": 0.01, "bader_charge_e": -0.1, "gap_on_a_mesh_that_misses_the_band_edges_eV": 1.36}}, {"height_ang": -4.82, "segregation_energy_eV": {"r2SCAN": -0.023}, "r2SCAN": {"without_the_guest": {"neighbours_ang": "2 Ga at 2.367, 2 Ga at 2.378"}, "neighbours_ang": "2 Ga at 2.349, 2 Ga at 2.364", "move_off_the_site_ang": 0.01, "bader_charge_e": -0.1, "gap_on_a_mesh_that_misses_the_band_edges_eV": 1.46}}, {"height_ang": -6.78, "segregation_energy_eV": {"r2SCAN": 0.05}, "r2SCAN": {"without_the_guest": {"neighbours_ang": "2 Ga at 2.360, 2 Ga at 2.367"}, "neighbours_ang": "4 Ga at 2.347", "move_off_the_site_ang": 0.0, "bader_charge_e": -0.1, "gap_on_a_mesh_that_misses_the_band_edges_eV": 1.55}}, {"height_ang": 8.7, "role": "the reference", "stands_at_eV": 0.0, "r2SCAN": {"without_the_guest": {"neighbours_ang": "2 Ga at 2.368, 2 Ga at 2.374"}, "neighbours_ang": "2 Ga at 2.349, 2 Ga at 2.360", "move_off_the_site_ang": 0.01, "bader_charge_e": -0.1, "gap_on_a_mesh_that_misses_the_band_edges_eV": 1.62}}], "clean_fault_r2SCAN": {"energy_mJ_per_m2": 569, "expansion_along_the_normal_ang": 0.016, "volume_for_each_site_ang3": 20.44}, "perfect_crystal_r2SCAN": {"space_group": "F-43m (216)", "unstrained_cell_to_which_the_indices_refer": {"a_ang": 5.466, "b_ang": 5.466, "c_ang": 5.466, "alpha": 90.0, "beta": 90.0, "gamma": 90.0}, "bulk_modulus_at_fixed_shape_and_sites_GPa": 91, "unstrained_gap_on_its_own_denser_mesh_eV": 1.9}, "structures_r2SCAN": {"about": "The atoms are those nearest the guest, in Å from it, with z along the fault's normal.", "cell_ang": [[0.0, 10.933, 0.0], [-11.596, 0.0, 0.0], [0.0, 0.0, 34.819]], "at_a_height_of_-0.96_ang": ["Si 0.000 0.000 0.000", "P -0.001 1.119 1.965", "Ga 1.916 -1.397 0.008", "Ga -1.918 -1.396 0.009", "Ga -0.001 1.445 -1.895", "Ga 1.915 2.510 1.881", "Ga -1.917 2.509 1.881", "Ga -0.001 -0.337 3.832", "P -1.947 -2.665 -1.992", "P 1.945 -2.666 -1.992", "P 3.871 -0.007 -0.020", "P -3.873 -0.007 -0.020", "P -0.001 0.088 -3.879", "P 1.930 2.829 -2.009", "P -1.932 2.829 -2.009", "Ga 1.956 -2.959 1.833", "Ga -1.958 -2.959 1.833"], "at_the_reference": ["Si 0.000 0.000 0.000", "Ga -1.917 1.359 -0.001", "Ga 1.916 1.359 -0.001", "Ga -0.001 -1.364 1.925", "Ga 0.001 -1.363 -1.927", "P 3.869 0.008 -0.001", "P -3.869 0.008 -0.001", "P 1.947 2.748 1.925", "P -1.950 2.747 1.925", "P -1.932 -2.750 -1.942", "P -1.948 2.749 -1.927", "P -1.934 -2.751 1.941", "P 1.934 -2.750 -1.942", "P 1.931 -2.751 1.941", "P 1.949 2.749 -1.927", "P -0.002 -0.013 3.903", "P 0.002 -0.010 -3.904"]}, "notes_on_the_results": {"doubts": ["The two farthest sites differ by 0.050 eV, or 10% of the largest energy near the fault, so the reference is that uncertain."]}, "run_times": ["r²SCAN relaxation of the perfect crystal, in VASP (2 atoms): 101 s on 16 vCPUs (AMD EPYC).", "a search of a boundary's structures on the learned potential PET-MAD (36 atoms): 53 s on 16 vCPUs (AMD EPYC).", "r²SCAN relaxation of a fault, with single points of it and of the perfect crystal, in VASP (36 atoms): 2,203 s on 32 vCPUs (AMD EPYC).", "a search of a guest's sites and forms on the learned potential PET-MAD (216 atoms): 85 s on 16 vCPUs (AMD EPYC).", "r²SCAN runs of the wide cell without a guest, in VASP, 2 runs (216 atoms): 392 to 2,933 s each on 32 vCPUs (AMD EPYC).", "r²SCAN relaxation and single point of a guest at one site, in VASP, 5 runs (216 atoms): 1,664 to 2,262 s each on 32 vCPUs (AMD EPYC).", "HSE06 single points on r²SCAN's structures, in VASP, 3 runs (216 atoms): 2,312 to 3,128 s each on 32 vCPUs (AMD EPYC).", "PBEsol search for the perfect crystal's volume, in VASP (2 atoms): 11 s on 16 vCPUs (AMD EPYC).", "PBEsol single points on r²SCAN's structures, in VASP, 3 runs (216 atoms): 282 to 419 s each on 32 vCPUs (AMD EPYC)."]}